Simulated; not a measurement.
{"formula": "Ba3WO5Br2", "space_group": "Cmcm", "property": "orbital make-up of the electronic states", "method": {"name": "r²SCAN, with Löwdin's projections of the states", "program": "our DFT code", "known_error": "In our tests on 61 crystals, our DFT code and VASP agreed within 0.05 eV on a centre and 1 point on a share nine times in ten, but another choice of orbitals often changes a share by 10 to 60% of itself, and typically moves a centre by 0.1 eV, or by 0.3 for an early metal's d and 0.7 for a metal's p."}, "notes": ["Our DFT code projects the states on free atoms' orbitals, made orthogonal by Löwdin's method, and our own script averages over energy, so counts and shares are approximate.", "A shell's centre is the mean energy of the middle 80% of its filled states, over all its element's atoms, and its marks are the means around their 10% and 90% points. Its count includes its share of the bonds, so a formally empty shell has one too.", "What a shell has below the lowest energy that is counted, as in the 2s bands of N, O and F, is left out, so its count can be short.", "Energies are from the valence-band top, and states are counted down to −12 eV, or −17 for Ba 5p. A shell may have gaps between its marks, so its centre is a mean and needn't be a level. Weight in a distant band can pull a mark far out, and the centre too.", "The shares of the highest filled and the lowest empty state are means over any states that are degenerate with them. Those within 0.3 eV can differ, since a flatter band nearby can outweigh that state.", "The rest of the states lies in shells that aren't named, such as most elements' outer s, or in no orbital, as between the atoms. Most metals' empty p shells aren't projected on, so their neighbours' counts and shares take in part of that weight.", "The empty d shell of Ba is projected on for the shares, and not for the counts.", "The d shell of Ba is wide enough to take in part of the neighbours' states, so its weight in the filled states can be too high.", "These states are calculated without spin–orbit coupling, which would split Ba 5p, Br 4p and W 5d.", "The remaining notes are on the crystal's structure and ground state.", "In a wide-gap oxide of Ti, V, Nb, Ta, Mo or W, the gap in r²SCAN is typically 0 to 15% below the measured edge of absorption, by our tests."], "structure": {"cell": {"a": 5.909, "b": 14.09, "c": 11.705}, "sites": [["Ba", "4c", 0, 0.1052, 0.25], ["Ba", "8f", 0, 0.3448, 0.0374], ["W", "4c", 0, 0.7611, 0.25], ["O", "4c", 0, 0.8843, 0.25], ["O", "16h", 0.2203, 0.2739, 0.6383], ["Br", "4a", 0, 0, 0], ["Br", "4c", 0, 0.507, 0.25]], "relaxed_in": "r²SCAN", "starting_structure": "a guess, made by putting other elements into another crystal's structure, and relaxing or resizing it with learned potentials"}, "values": {"filled_shells": {"Ba 5p": {"electrons_per_atom": 5.9, "centre_eV": -10.64, "lower_mark_eV": -10.9, "upper_mark_eV": -9.7}, "W 5d": {"electrons_per_atom": 3.1, "centre_eV": -3.72, "lower_mark_eV": -3.9, "upper_mark_eV": -3.4}, "O 2p": {"electrons_per_atom": 5.1, "centre_eV": -1.92, "lower_mark_eV": -3.8, "upper_mark_eV": -0.5}, "Br 4p": {"electrons_per_atom": 5.8, "centre_eV": -1.44, "lower_mark_eV": -2.3, "upper_mark_eV": -0.7}}, "shares_within_0.3_eV_of_the_valence_band_top_percent": {"O 2p": 89, "Br 4p": 4, "Ba 5d": 4, "the rest": 2}, "shares_within_0.3_eV_of_the_conduction_band_bottom_percent": {"W 5d": 64, "O 2p": 24, "Ba 5d": 9, "the rest": 4}, "shares_of_the_highest_filled_state_percent": {"O 2p": 95, "Ba 5d": 2, "Br 4p": 1, "the rest": 2}, "shares_of_the_lowest_empty_state_percent": {"W 5d": 61, "O 2p": 20, "Ba 5d": 14, "Br 4p": 1, "the rest": 4}}, "ground_state": {"method": "r²SCAN", "program": "our DFT code", "energy_above_hull_meV_per_atom": 0, "magnetic_order": "none"}, "notes_on_the_results": {"notes": ["The highest energy at which Ba 5p holds most of the states is −10.13 eV, and the next band begins 6.05 eV above that."]}, "run_times": {"this_property": ["Our DFT code, r²SCAN single point with density of states, 2 runs (22 atoms, 75 k-points, 500-point k-mesh for the density of states): 71 s to 1.7 min each on 16 vCPUs (Intel Xeon).", "Of these, the runs added for the analysis of the shells (methods run: r²SCAN) used 19 vCPU-minutes.", "Of these, the runs added for the analysis of the band edges (methods run: r²SCAN) used 27 vCPU-minutes.", "A calculation may also rest on runs that weren't added for it."]}}